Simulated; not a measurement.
{"formula": "La3PtSi3", "space_group": "C2/m", "property": "magnetic ground state among collinear orders", "method": {"name": "r²SCAN", "program": "dft", "known_error": "On metals with no moment on V to Ni or in an f shell in our tests, it told rightly whether a magnet has a net moment or is an antiferromagnet in 4 of 7, gave moments to 7 of 18 that have no magnetic order, and made weak magnets' moments several times too large. Its competing phases and elements may have used any of our builds. Put on one zero, their energies agreed within 0.13 meV per atom in nine of ten, but about one magnetic run in fifty ended in another state."}, "notes": ["The moments are spins alone, and a site's is that within a sphere whose radius is about 0.4 of its atom's shortest bond.", "A label such as La2 counts that element's sites, in the structure's order.", "The values with spin–orbit coupling rest on a further run, with no atom moved and the spins started along c. All the others leave it out.", "r²SCAN can give a metal moments that are too large, or that the real one lacks, and can choose the wrong order."], "caution": "Some of these results are doubtful; see the notes after them.", "values": {"magnetic_order": "antiferromagnetic", "kind_of_order_is_decided_in_this_method": false, "net_moment_μB_per_formula_unit": 0.0, "site_moments_μB": {"La2": [0.16, -0.16], "La3": [0.07, -0.07]}, "with_spin_orbit": {"sizes_of_spin_moments_μB": {"La": {"from": 0.01, "to": 0.16}}}, "without_it_on_the_same_k_points": {"sizes_of_spin_moments_μB": {"La": {"from": 0.01, "to": 0.16}}}, "list_of_orders": [{"order": "spins opposed in none of the La2–La2 pairs at 3.83 Å and all at 12.06 Å", "energy_meV_per_magnetic_atom": -1.4}, {"order": "the ground state's order (spins opposed in all of the La2–La2 pairs at 3.83 Å and all at 12.06 Å)", "energy_meV_per_magnetic_atom": -0.6}, {"order": "parallel spins", "energy_meV_per_magnetic_atom": 0}, {"order": "spins opposed in all of the La2–La2 pairs at 3.83 Å and none at 12.06 Å", "energy_meV_per_magnetic_atom": 1.0}]}, "structure": {"cell": {"a": 11.29, "b": 4.388, "c": 15.054, "beta": 113.86}, "sites": [["La", "4i", 0.0909, 0, 0.3974], ["La", "4i", 0.1012, 0, 0.924], ["La", "4i", 0.2722, 0, 0.2187], ["Pt", "4i", 0.207, 0, 0.6308], ["Si", "4i", 0.3907, 0, 0.4408], ["Si", "4i", 0.3977, 0, 0.9272], ["Si", "4i", 0.4297, 0, 0.7739]], "relaxed_in": "r²SCAN", "starting_structure": "a guess, made by putting other elements into a known structure and scaling its cell"}, "ground_state": {"method": "r²SCAN", "program": "dft", "energy_above_hull_meV_per_atom": 21}, "notes_on_the_results": {"notes": ["By their coarse meshes of k-points, the list's energies can be several meV off.", "The crystal's relaxation moved far from the starting structure.", "The magnetic order is undecided, since the lowest states are too close to rank with confidence. One of them has a net moment of 0.9 μB per formula unit, and the values are for another. Spins are opposed in all of the La2–La2 pairs at 3.83 Å and in none at 3.89 Å. The spins form alternating (1 0 −2) layers, 3.6 Å apart.", "This is the lowest state found from 13 collinear starts. The list's distances and energies, per magnetic atom, are from rougher runs with fewer k-points, on the structure relaxed from parallel spins. With the two compared states relaxed and with the full k-points, this state lies 1.5 meV per magnetic atom below parallel spins. The order that is lowest in the list has no final run to set against this one, so the pattern of the opposed spins is in doubt. The list leaves out the state without moments, which lies at +53. The atoms that count as magnetic here are 1/3 of the La."]}}